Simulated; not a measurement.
{"material": "F-43m ZrCoBi(110) on Fm-3m K₂O(110)", "family": "junctions of semiconductors and insulators", "design": {"substrate": "K2O", "film": "ZrCoBi", "fit": 1}, "method": "One abrupt interface between two stoichiometric slabs in vacuum, at 0 K, with the film strained to the substrate. Indices are on the axes of each space group's standard setting. Each crystal was relaxed beforehand in r²SCAN+rVV10 in VASP. The learned potential PET-MAD ranked its faces and endings, and with D3 chose the arrangement, and but for magnetic metals and some other magnets set the film's thinning and inner displacements and each slab's far face, which DFT holds as they are. r²SCAN+rVV10 in our DFT code (PAW, 480 eV, dipole correction) relaxed up to 6 Å on each side of the interface, and the same atoms of each slab alone, for up to three pairs of endings. The values are those of the pair with the highest work of separation less the cost of its two cuts, which is the potential's less what the bare slabs gain in DFT. Band edges are those of the unstrained bulk crystals in HSE06, plus any spin–orbit shift from r²SCAN in VASP, lined up by the atoms' potentials in each slab's middle, and followed to the interface along any field there.", "check_against_measurements": {"summary": "The valence offsets were compared with published measurements on 103 pairs, whatever face was measured, and the conduction offsets on 40, many of them derived from measured gaps. They were 0.91 and 0.93 eV off (root mean square). Half of the valence offsets were within 0.38 eV, but 19 missed by over 1 eV, and the worst by 3.9 eV. Sorted afterwards, those with a face that is said to be made neutral by a partly filled plane, or with a warning of a field, did no better than predicting no change, and those with a gap of over 6 eV were about 1.2 eV off. The work and the dipole are unchecked. About a fifth of the library was added after this comparison: most of its magnets, ordered alloys and semimetals, every crystal of over 24 atoms, and those with Pr, Nd or a noble gas.", "properties": {"valence offset": {"bar": "missed, with a mean error in a change of 0.92 eV, against a bar of 0.35 and 1.76 for predicting no change", "least_change_taken_as_resolved": "0.95 eV"}, "conduction offset": {"bar": "missed, with a mean error in a change of 0.70 eV, against a bar of 0.35 and 1.42 for predicting no change", "least_change_taken_as_resolved": "0.95 eV"}}}, "known_limit": "Our DFT code often warns that a k-mesh, which is shifted off Γ, lacks the crystal's symmetry. For 107 bulk crystals with that warning, the HSE06 gaps were within 0.1 eV of VASP's. Its effect on the slabs is untested.", "warnings": ["Nothing tests how far the two crystals would react in time, or whether this interface could be grown. Other faces, endings or oxygen contents can give very different values."], "caution": "Some of these results are doubtful; see the notes after them.", "substrate": {"formula": "K2O", "space_group": "Fm-3m", "lattice_lengths_A": [6.331, 6.331, 6.331], "face": "(110)", "cells_in_the_ending": 1, "outer_planes_before_relaxing": "K₂O, K₂O at 2.2 Å", "on_the_relaxed_bare_face": "each element's outermost atom lies at a depth of 0.0 Å for K and 0.3 Å for O", "hse06_gap_eV": 3.22, "r2scan_rvv10_gap_without_spin_orbit_coupling_eV": 2.21, "spin_orbit_coupling_included": false, "bare_ionisation_energy_eV": 3.18, "bare_electron_affinity_eV": -0.04}, "film": {"formula": "ZrCoBi", "space_group": "F-43m", "lattice_lengths_A": [6.167, 6.167, 6.167], "face": "(110)", "cells_in_the_ending": 1, "outer_planes_before_relaxing": "ZrCoBi, ZrCoBi at 2.2 Å", "on_the_relaxed_bare_face": "each element's outermost atom lies at a depth of 0.0 Å for Bi, 0.4 Å for Zr and 0.4 Å for Co", "note": "The lattice lengths are the unstrained crystal's, and the bare levels the strained film's.", "hse06_gap_eV": 1.3, "r2scan_rvv10_gap_without_spin_orbit_coupling_eV": 1.14, "spin_orbit_coupling_included": true, "bare_ionisation_energy_eV": 4.57, "bare_electron_affinity_eV": 3.27}, "fit": "1 cell of ZrCoBi(110) on 1 of K₂O(110), with [1-10] along [1-10], in 28.3 Å² and 60 atoms; the film is strained by +2.7% and +2.7% in the plane and −2.1% along its normal", "values": {"valence_offset_eV": 2.68, "conduction_offset_eV": 0.76, "work_of_separation_J_per_m2": 2.14, "shortest_distance_across_A": 2.0, "interface_dipole_eV": 4.07, "alignment": "staggered (type II), with the lower conduction edge in K₂O and the higher valence edge in ZrCoBi"}, "standard_errors": {"valence_offset_eV": 0.07, "conduction_offset_eV": 0.07, "interface_dipole_eV": 0.07}, "definitions": {"valence_offset_eV": "The film's valence edge less the substrate's.", "conduction_offset_eV": "The film's conduction edge less the substrate's.", "work_of_separation_J_per_m2": "The energy to part the interface into two relaxed slabs, with the film still strained.", "shortest_distance_across_A": "The shortest distance between an atom of the substrate and one of the film.", "interface_dipole_eV": "How far joining raises the film's levels against the substrate's, from where a common vacuum level puts them.", "standard_errors": "Rough allowances for tied endings, a field in a slab, charge in r²SCAN's bands or a semimetal's gap on the k-mesh. They aren't statistical, and leave out the method's own error."}, "search": ["the learned potential PET-MAD, with D3's dispersion, relaxed 32 placings, and has a work of separation of 2.37 J/m² for this one", "K₂O ends, before relaxing and in one cell of its face, in K₂O, K₂O at 2.2 Å", "ZrCoBi ends, before relaxing and in one cell of its face, in ZrCoBi, ZrCoBi at 2.2 Å"], "other_endings": [], "bonding": "shortest distance across 2.00 Å (Zr–O, the film's atom first); contacts within 1.17 times their covalent radii and 0.7 Å of both atoms' shortest: Zr–O 3.5 per nm² at 2.00 Å, Co–K 3.5 per nm² at 2.68 Å, Bi–K 7.1 per nm² at 3.36 Å", "structure": {"cell_A": [[4.477, 0.0, 0.0], [0.0, 6.331, 0.0], [0.0, 0.0, 56.0]], "symbols": "K K O K K O K K O K K O K K O K K O K K O K K O K K O Zr Co Bi Zr Co Bi Zr Co Bi Zr Co Bi Zr Co Bi Zr Co Bi Zr Co Bi Zr Co Bi Zr Co Bi Zr Co Bi Zr Co Bi", "substrate_atoms": 27, "positions_from_the_learned_potential_A": [[2.24, 1.49, 7.15], [2.24, 4.84, 7.14], [4.47, 6.33, 7.42], [0.0, 4.73, 9.47], [4.47, 1.6, 9.47], [2.23, 3.17, 9.34], [2.24, 1.58, 11.69], [2.24, 4.75, 11.69], [0.0, 0.0, 11.69], [0.0, 4.75, 13.92], [0.0, 1.58, 13.92], [2.24, 3.17, 13.92], [2.24, 1.58, 16.16], [2.24, 4.75, 16.16], [0.0, 0.0, 16.16], [0.0, 4.75, 18.4], [0.0, 1.58, 18.4], [2.24, 3.17, 18.4], [2.24, 1.57, 20.57], [2.24, 4.75, 20.63], [0.0, 0.01, 20.75], [0.0, 4.74, 22.92], [4.46, 1.66, 22.77], [2.23, 3.15, 22.87], [2.23, 1.33, 24.82], [2.22, 4.49, 25.22], [4.46, 6.14, 25.3], [4.46, 6.11, 48.5], [2.23, 1.35, 48.44], [4.46, 2.93, 48.86], [2.23, 2.88, 46.59], [4.47, 4.55, 46.55], [2.23, 6.02, 46.46], [4.47, 6.09, 44.36], [2.23, 1.33, 44.36], [4.47, 2.9, 44.41], [2.23, 2.9, 42.27], [4.47, 4.5, 42.26], [2.23, 6.05, 42.26], [4.47, 6.07, 40.13], [2.23, 1.33, 40.13], [4.47, 2.88, 40.13], [2.23, 2.9, 38.0], [4.47, 4.5, 37.99], [2.23, 6.05, 37.99], [4.47, 6.07, 35.86], [2.23, 1.33, 35.86], [4.47, 2.88, 35.86], [2.23, 2.9, 33.73], [4.47, 4.5, 33.72], [2.23, 6.05, 33.72], [4.46, 6.08, 31.6], [2.23, 1.34, 31.63], [4.47, 2.9, 31.6], [2.23, 2.92, 29.47], [4.46, 4.55, 29.49], [2.22, 6.04, 29.48], [4.46, 0.02, 27.26], [2.23, 1.47, 27.59], [4.47, 3.01, 27.28]], "relaxed_positions_A": [[2.24, 1.49, 7.15], [2.24, 4.84, 7.14], [4.47, 6.33, 7.42], [0.0, 4.73, 9.47], [4.47, 1.6, 9.47], [2.23, 3.17, 9.34], [2.24, 1.58, 11.69], [2.24, 4.75, 11.69], [0.0, 0.0, 11.69], [0.0, 4.75, 13.92], [0.0, 1.58, 13.92], [2.24, 3.17, 13.92], [2.24, 1.58, 16.16], [2.24, 4.75, 16.16], [0.0, 0.0, 16.16], [0.0, 4.75, 18.4], [0.0, 1.58, 18.4], [2.24, 3.17, 18.4], [2.24, 1.57, 20.59], [2.24, 4.75, 20.65], [-0.0, -0.0, 20.7], [-0.01, 4.69, 22.97], [4.47, 1.62, 22.83], [2.23, 3.13, 22.79], [2.23, 1.41, 24.88], [2.23, 4.56, 25.25], [4.47, 6.2, 25.26], [4.46, 6.1, 48.5], [2.23, 1.34, 48.43], [4.46, 2.92, 48.85], [2.23, 2.87, 46.59], [4.47, 4.54, 46.55], [2.23, 6.01, 46.46], [4.47, 6.08, 44.36], [2.23, 1.32, 44.36], [4.47, 2.89, 44.41], [2.23, 2.89, 42.26], [4.47, 4.49, 42.26], [2.23, 6.04, 42.26], [4.47, 6.06, 40.13], [2.23, 1.32, 40.13], [4.47, 2.87, 40.13], [2.23, 2.89, 37.99], [4.47, 4.49, 37.99], [2.23, 6.04, 37.99], [4.47, 6.06, 35.86], [2.23, 1.32, 35.86], [4.47, 2.87, 35.86], [2.23, 2.89, 33.72], [4.47, 4.49, 33.72], [2.23, 6.04, 33.72], [4.47, 6.07, 31.58], [2.23, 1.32, 31.6], [4.47, 2.89, 31.59], [2.23, 2.9, 29.47], [4.47, 4.54, 29.47], [2.23, 6.01, 29.46], [4.47, 0.02, 27.26], [2.23, 1.45, 27.56], [4.47, 3.04, 27.24]], "largest_force_eV_per_A": 0.031}, "notes_on_the_results": {"warnings": ["The slab of K₂O carries a field, by which its levels are put 0.43 eV lower at the interface than in its middle. The values are less sure for that.", "Alone, the slab of ZrCoBi has states deep in its gap, as a face that isn't fully reconstructed does. Its bare levels, the dipole and the work may therefore be far from a real surface's, and so may the line-up where the crystals hardly bond."]}, "run_times": ["structure search with the learned potential PET-MAD and D3 (60 atoms): 139 s on 16 vCPUs (AMD EPYC).", "r²SCAN+rVV10 potentials and edges of a bulk crystal in our DFT code, 2 runs (3 atoms): 6 to 8 s each on 16 vCPUs (AMD EPYC).", "HSE06 band edges of a bulk crystal in our DFT code, 2 runs (3 atoms): 5 to 12 s each on 16 vCPUs (AMD EPYC, Intel Xeon).", "r²SCAN+rVV10 relaxation of a slab in our DFT code (60 atoms): 917 s on 16 vCPUs (AMD EPYC).", "r²SCAN+rVV10 single point of a slab in our DFT code (60 atoms): 497 s on 16 vCPUs (AMD EPYC).", "r²SCAN+rVV10 relaxation of a slab in our DFT code, 2 runs (27 to 33 atoms): 16 to 58 s each on 16 vCPUs (AMD EPYC).", "r²SCAN+rVV10 single point of a slab in our DFT code, 2 runs (27 to 33 atoms): 19 to 44 s each on 16 vCPUs (AMD EPYC, Intel Xeon)."]}